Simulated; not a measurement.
{"formula": "Fr2ThO3", "space_group": "C2/m", "property": "effective masses", "method": {"name": "r²SCAN without spin–orbit coupling or phonons, as the bare bands' conductivity masses, averaged over each edge's carriers at 300 K", "program": "The DFT code and BoltzTraP2 26.3.1", "known_error": "We have no test on the bands of thorium, whose masses depend strongly on the functional."}, "notes": ["A carrier's mass is the harmonic mean over directions.", "The distance to the next band is the least at one k-point, among the states within 0.1 eV of the edge.", "In reality an actinide's 5f bands are much changed by spin–orbit coupling and by correlation, which are left out, so the figures for any edge that is made of them are only a rough guide.", "Coordinates of k are in the reciprocal axes of the conventional cell.", "The remaining notes are on the crystal's structure and ground state.", "Nearly all the compounds of Fr from which the hull is built are copies of like elements' compounds, so a missing competing phase is likelier than usual.", "The gap in r²SCAN is typically 20 to 30% too narrow, by our tests.", "With spin–orbit coupling a gap in r²SCAN is usually too narrow, so it needn't be nearer the real one than the gap without."], "structure": {"cell": {"a": 6.71, "b": 11.577, "c": 7.575, "beta": 107.31}, "sites": [["Fr", "2a", 0, 0, 0], ["Fr", "2d", 0, 0.5, 0.5], ["Fr", "4g", 0, 0.3392, 0], ["Th", "4h", 0, 0.1666, 0.5], ["O", "4i", 0.1415, 0, 0.6726], ["O", "8j", 0.229, 0.2094, 0.3229]], "relaxed_in": "r²SCAN", "starting_structure": "a guess, made by putting other elements into another crystal's structure, with its cell estimated from like compounds, by learned potentials and a fit to DFT's volumes"}, "values": {"electron_mass_mₑ": 0.37, "electron_masses_by_direction_mₑ": {"along a": 0.3, "along b": 0.34, "normal to the ab plane": 0.51}, "electron_density_of_states_mass_mₑ": 0.36, "effective_density_of_conduction_states_at_300_K_per_cm3": 5.5e+18, "conduction_bottom_at": "Γ", "distance_to_the_next_conduction_band_eV": 1.29, "hole_mass_mₑ": 2.3, "hole_masses_by_direction_mₑ": {"at 7° from [10−1]": 1.2, "along b": 3.9, "at 14° from [101]": 5.2}, "hole_density_of_states_mass_mₑ": 5.2, "effective_density_of_valence_states_at_300_K_per_cm3": 3e+20, "valence_top_at": "near k = (0, 0.44, 0)", "distance_to_the_next_valence_band_eV": 0.0}, "ground_state": {"method": "r²SCAN", "program": "dft", "energy_above_hull_meV_per_atom": 34, "magnetic_order": "none"}, "run_times": {"this_property": ["r²SCAN single point with band energies, 2 runs (12 atoms, 32 k-points): 9 s (bands at 1 k-point) and 26 s (bands at 55 k-points) on 4 vCPUs (Intel Xeon).", "r²SCAN single point with band energies, 5 runs (12 atoms, 32 k-points): from 9 s (bands at 77 k-points) to 52 s (bands at 320 k-points) on 16 vCPUs, summing to 3.2 min.", "BoltzTraP2, band interpolation and Boltzmann transport (12 atoms, 7 bands, 646 irreducible k-points): 34 s on 4 vCPUs (AMD EPYC).", "Together these used 57 vCPU-minutes."]}}